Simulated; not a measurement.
{"material": "P4₂/mnm IrO₂(100) on I-42d CdSnAs₂(101)", "family": "metals on semiconductors and insulators", "design": {"substrate": "CdSnAs2", "film": "IrO2", "fit": 1}, "method": "One abrupt interface between two stoichiometric slabs in vacuum, at 0 K, with the film strained to the substrate. Indices are on the axes of each space group's standard setting. Each crystal was relaxed beforehand in r²SCAN+rVV10 in VASP. The learned potential PET-MAD ranked its faces and endings, and with D3 chose the arrangement, and but for magnetic metals and some other magnets set the film's thinning and inner displacements and each slab's far face, which DFT holds as they are. r²SCAN+rVV10 in our DFT code (PAW, 480 eV, dipole correction) relaxed up to 6 Å on each side of the interface, and the same atoms of each slab alone, for up to three pairs of endings. The values are those of the pair with the highest work of separation less the cost of its two cuts, which is the potential's less what the bare slabs gain in DFT. Band edges are those of the unstrained bulk crystals in HSE06, plus any spin–orbit shift from r²SCAN in VASP, lined up by the atoms' potentials in each slab's middle, and followed to the interface along any field there.", "check_against_measurements": {"summary": "The barriers were compared with published measurements on 249 pairs, whatever face was measured and with a pair's two barriers related by its measured gap, and were 0.45 eV off for electrons and 0.53 for holes (root mean square), with the largest misses on wide gaps. Their differences between two substrates under one metal beat predicting none, though for electrons only narrowly without the gaps of over 5 eV, but those between two metals on one substrate didn't: they were 0.44 eV off against 0.38, though 70% of those measured at 0.2 eV or more had the right sign. The works were compared with those of 62 pairs, mostly from liquid drops on ceramics or glass and then raised by 28% (the median by which the solid metals' calculated surface energies exceed their liquids' measured surface tensions), and were 0.76 J/m² too high on average, most of all on nitrides, SiC and diamond, and their differences were worse than predicting none (1.04 against 0.54 J/m²). The dipole is unchecked. Where two metals' barriers were calculated to differ by 0.65 eV or more, the measured difference was typically a third of that, so a ranking of metals is the calculation's, and may not hold in real contacts. The 25 electron barriers that were calculated at 0.6 eV or less, with 1.5 eV or more for holes, were 0.5 eV too low on average. About a fifth of the library was added after this comparison: most of its magnets, ordered alloys and semimetals, every crystal of over 24 atoms, and those with Pr, Nd or a noble gas. Eleven electron barriers with those metals, seven of them Cr's, were then 0.77 eV off, or 0.43 without Cr on BN, which was 2.2 eV too low. Three more were stopped unfinished.", "properties": {"electron barrier": {"bar": "missed, with an error in a change of substrate of 0.63 eV, against a bar of 0.40 and 1.31 for predicting no change", "least_change_taken_as_resolved": "0.65 eV"}, "hole barrier": {"bar": "missed, with an error in a change of substrate of 0.80 eV, against a bar of 0.40 and 1.71 for predicting no change", "least_change_taken_as_resolved": "0.8 eV"}}, "failed": {"a barrier's change between two metals on one substrate": "an error of 0.44 eV, against a bar of 0.40 and 0.38 for predicting no change", "work of separation": "an error in a change of 1.04 J/m², against a bar of 0.45 and 0.54 for predicting no change"}}, "known_limit": "Against measurements of liquid metals on crystals with a gap, this method's works of separation did worse than predicting no change. They are those of ideal, clean faces, and can be many times the measured ones, above all on diamond, SiC and nitrides. Our DFT code often warns that a k-mesh, which is shifted off Γ, lacks the crystal's symmetry. For 107 bulk crystals with that warning, the HSE06 gaps were within 0.1 eV of VASP's. Its effect on the slabs is untested.", "warnings": ["Nothing tests how far the two crystals would react in time, or whether this interface could be grown. Other faces, endings or oxygen contents can give very different values."], "caution": "Some of these results are doubtful; see the notes after them.", "substrate": {"formula": "CdSnAs2", "space_group": "I-42d", "lattice_lengths_A": [6.121, 6.121, 11.989], "face": "(101)", "cells_in_the_ending": 2, "outer_planes_before_relaxing": "Cd, As at 0.7 Å, Cd at 1.4 Å, As₂ at 2.1 Å", "on_the_relaxed_bare_face": "each element's outermost atom lies at a depth of 0.0 Å for As, 0.6 Å for Cd and 2.2 Å for Sn", "hse06_gap_eV": 0.19, "r2scan_rvv10_gap_without_spin_orbit_coupling_eV": 0.05, "spin_orbit_coupling_included": true, "bare_ionisation_energy_eV": 4.94, "bare_electron_affinity_eV": 4.75}, "film": {"formula": "IrO2", "space_group": "P4_2/mnm", "lattice_lengths_A": [4.47, 4.47, 3.159], "face": "(100)", "cells_in_the_ending": 1, "outer_planes_before_relaxing": "O, Ir at 0.9 Å, O at 1.7 Å, O at 2.2 Å", "on_the_relaxed_bare_face": "each element's outermost atom lies at a depth of 0.0 Å for O and 0.9 Å for Ir", "note": "The lattice lengths are the unstrained crystal's, and the bare levels the strained film's.", "bare_work_function_eV": 6.05}, "fit": "6 cells of IrO₂(100) on 2 of CdSnAs₂(101), with [001] along [010], in 82.4 Å² and 188 atoms; the film is strained by +0.4% and −3.1% in the plane and +1.7% along its normal", "values": {"electron_barrier_eV": 0.12, "hole_barrier_eV": 0.08, "work_of_separation_J_per_m2": 1.02, "shortest_distance_across_A": 2.14, "interface_dipole_eV": 1.18}, "standard_errors": {"electron_barrier_eV": 0.2, "hole_barrier_eV": 0.2, "interface_dipole_eV": 0.2}, "definitions": {"electron_barrier_eV": "The substrate's conduction edge less the Fermi level.", "hole_barrier_eV": "The Fermi level less the substrate's valence edge.", "work_of_separation_J_per_m2": "The energy to part the interface into two relaxed slabs, with the film still strained.", "shortest_distance_across_A": "The shortest distance between an atom of the substrate and one of the film.", "interface_dipole_eV": "How far joining raises the film's levels against the substrate's, from where a common vacuum level puts them.", "standard_errors": "Rough allowances for tied endings, a field in a slab, charge in r²SCAN's bands or a semimetal's gap on the k-mesh. They aren't statistical, and leave out the method's own error."}, "search": ["the learned potential PET-MAD, with D3's dispersion, relaxed 32 placings, and has a work of separation of 0.83 J/m² for this one", "CdSnAs₂(101) is made neutral by a partly filled outer plane, and ends, before relaxing and in 2 cells of its face, in Cd, As at 0.7 Å, Cd at 1.4 Å, As₂ at 2.1 Å", "IrO₂ ends, before relaxing and in one cell of its face, in O, Ir at 0.9 Å, O at 1.7 Å, O at 2.2 Å"], "other_endings": [], "bonding": "shortest distance across 2.14 Å (O–Sn, the film's atom first); contacts within 1.17 times their covalent radii and 0.7 Å of both atoms' shortest: O–Sn 1.2 per nm² at 2.14 Å, O–Cd 3.6 per nm² at 2.15–2.41 Å, Ir–As 2.4 per nm² at 2.32–2.49 Å, Ir–Cd 2.4 per nm² at 2.71–2.98 Å", "structure": {"cell_A": [[6.121, 0.0, 0.0], [0.0, 13.461, 0.0], [0.0, 0.0, 56.0]], "symbols": "Cd As Cd As As Sn Sn As As Sn Sn As As Cd Cd As As Cd Cd As As Sn Sn As As Sn Sn As As Cd Cd As As Cd Cd As As Sn Sn As As Sn Sn As As Cd Cd As As Cd Cd As As Sn Sn As As Sn Sn As As Cd Cd As As Cd Cd As As Sn Sn As As Sn Sn As As Cd As Cd O Ir O O Ir O O Ir O O Ir O O Ir O O Ir O O Ir O O Ir O O Ir O O Ir O O Ir O O Ir O O Ir O O Ir O O Ir O O Ir O O Ir O O Ir O O Ir O O Ir O O Ir O O Ir O O Ir O O Ir O O Ir O O Ir O O Ir O O Ir O O Ir O O Ir O O Ir O O Ir O O Ir O O Ir O O Ir O O Ir O", "substrate_atoms": 80, "positions_from_the_learned_potential_A": [[3.02, 6.88, 7.92], [1.15, 8.46, 7.37], [2.56, 10.24, 8.68], [1.32, 12.56, 8.82], [4.82, 5.41, 8.96], [2.73, 0.87, 10.08], [0.04, 7.61, 9.57], [4.59, 9.66, 10.27], [1.47, 3.1, 9.97], [6.07, 11.71, 10.9], [3.1, 4.95, 10.92], [4.67, 0.35, 11.67], [1.56, 6.99, 11.63], [0.12, 2.46, 12.21], [3.04, 9.05, 12.32], [1.49, 11.1, 12.96], [4.59, 4.36, 12.99], [3.06, 13.12, 13.65], [0.0, 6.39, 13.65], [1.53, 1.7, 14.36], [4.59, 8.43, 14.36], [3.06, 3.72, 15.01], [0.0, 10.45, 15.01], [4.62, 12.48, 15.7], [1.56, 5.75, 15.7], [0.0, 1.05, 16.38], [3.06, 7.78, 16.38], [4.59, 3.07, 17.03], [1.53, 9.8, 17.03], [0.0, 5.11, 17.74], [3.06, 11.84, 17.74], [1.5, 0.41, 18.42], [4.56, 7.14, 18.42], [3.06, 2.44, 19.1], [0.0, 9.17, 19.1], [1.53, 4.48, 19.81], [4.59, 11.22, 19.81], [3.06, 6.5, 20.47], [0.0, 13.23, 20.47], [4.62, 1.8, 21.15], [1.56, 8.53, 21.15], [0.0, 3.83, 21.83], [3.06, 10.56, 21.83], [4.59, 5.85, 22.49], [1.53, 12.58, 22.49], [0.0, 7.89, 23.19], [3.06, 1.16, 23.19], [1.5, 3.19, 23.87], [4.56, 9.93, 23.87], [3.06, 5.22, 24.55], [0.0, 11.96, 24.55], [1.53, 7.27, 25.26], [4.59, 0.54, 25.26], [3.06, 9.29, 25.92], [0.0, 2.56, 25.92], [4.62, 4.59, 26.6], [1.56, 11.32, 26.6], [0.0, 6.62, 27.28], [3.06, 13.35, 27.28], [4.59, 8.63, 27.94], [1.53, 1.9, 27.94], [0.0, 10.68, 28.64], [3.06, 3.95, 28.64], [1.56, 6.07, 29.26], [4.44, 12.53, 29.42], [3.16, 8.02, 30.18], [6.04, 1.06, 29.79], [1.42, 9.94, 30.91], [4.86, 3.31, 30.38], [3.02, 11.87, 31.63], [6.06, 5.49, 31.25], [4.42, 7.21, 32.42], [1.69, 0.63, 31.68], [5.89, 9.37, 32.96], [3.1, 2.75, 32.19], [4.69, 11.58, 33.76], [2.05, 5.08, 32.68], [5.89, 0.44, 33.32], [4.73, 2.73, 34.2], [1.14, 3.47, 34.48], [4.45, 7.58, 48.63], [5.98, 8.11, 47.59], [4.45, 9.06, 46.73], [5.98, 6.83, 46.15], [4.45, 5.9, 45.3], [5.98, 9.47, 44.44], [4.45, 7.23, 43.87], [5.99, 8.14, 43.01], [4.46, 9.06, 42.17], [5.98, 6.82, 41.58], [4.46, 5.91, 40.73], [5.98, 9.49, 39.9], [4.45, 7.27, 39.31], [5.97, 8.2, 38.45], [4.46, 9.14, 37.57], [5.99, 6.91, 37.03], [4.47, 5.93, 36.22], [6.05, 9.36, 35.11], [4.45, 12.07, 48.63], [5.98, 12.59, 47.59], [4.45, 0.08, 46.73], [5.98, 11.31, 46.15], [4.45, 10.39, 45.3], [5.98, 0.5, 44.44], [4.45, 11.72, 43.87], [5.99, 12.63, 43.01], [4.46, 0.09, 42.17], [5.98, 11.31, 41.58], [4.46, 10.39, 40.75], [5.98, 0.46, 39.88], [4.46, 11.67, 39.29], [5.98, 12.58, 38.43], [4.44, 0.07, 37.64], [5.98, 11.29, 36.92], [4.45, 10.4, 35.95], [6.03, 0.4, 35.48], [4.45, 3.1, 48.63], [5.98, 3.62, 47.59], [4.45, 4.57, 46.73], [5.98, 2.34, 46.15], [4.45, 1.41, 45.3], [5.98, 4.99, 44.44], [4.45, 2.74, 43.87], [5.99, 3.65, 43.01], [4.46, 4.58, 42.17], [5.98, 2.33, 41.58], [4.46, 1.4, 40.73], [5.99, 5.01, 39.86], [4.46, 2.74, 39.31], [5.99, 3.66, 38.45], [4.47, 4.6, 37.6], [5.99, 2.32, 37.04], [4.45, 1.43, 36.13], [6.02, 5.38, 35.15], [1.39, 7.58, 48.63], [2.92, 8.11, 47.59], [1.39, 9.06, 46.73], [2.92, 6.83, 46.15], [1.39, 5.9, 45.3], [2.92, 9.47, 44.44], [1.39, 7.23, 43.87], [2.92, 8.14, 43.01], [1.4, 9.06, 42.17], [2.92, 6.82, 41.58], [1.39, 5.91, 40.73], [2.93, 9.49, 39.9], [1.4, 7.27, 39.31], [2.94, 8.21, 38.46], [1.39, 9.12, 37.65], [2.94, 6.89, 37.04], [1.41, 5.97, 36.25], [2.85, 9.61, 35.11], [1.39, 12.07, 48.63], [2.92, 12.59, 47.59], [1.39, 0.08, 46.73], [2.92, 11.31, 46.15], [1.39, 10.39, 45.3], [2.92, 0.5, 44.44], [1.39, 11.72, 43.87], [2.92, 12.63, 43.01], [1.4, 0.09, 42.17], [2.92, 11.31, 41.58], [1.39, 10.39, 40.74], [2.93, 0.46, 39.89], [1.39, 11.66, 39.28], [2.93, 12.58, 38.44], [1.4, 0.04, 37.68], [2.94, 11.34, 36.89], [1.41, 10.31, 36.14], [2.88, 0.64, 35.27], [1.39, 3.1, 48.63], [2.92, 3.62, 47.59], [1.39, 4.57, 46.73], [2.92, 2.34, 46.15], [1.39, 1.41, 45.3], [2.92, 4.99, 44.44], [1.39, 2.74, 43.87], [2.92, 3.65, 43.01], [1.4, 4.58, 42.17], [2.92, 2.33, 41.58], [1.39, 1.4, 40.73], [2.92, 5.0, 39.87], [1.4, 2.73, 39.3], [2.94, 3.67, 38.44], [1.4, 4.56, 37.59], [2.94, 2.4, 36.97], [1.42, 1.43, 36.19], [2.93, 5.25, 35.25]], "relaxed_positions_A": [[3.02, 6.88, 7.92], [1.15, 8.46, 7.37], [2.56, 10.24, 8.68], [1.32, 12.56, 8.82], [4.82, 5.41, 8.96], [2.73, 0.87, 10.08], [0.04, 7.61, 9.57], [4.59, 9.66, 10.27], [1.47, 3.1, 9.97], [6.07, 11.71, 10.9], [3.1, 4.95, 10.92], [4.67, 0.35, 11.67], [1.56, 6.99, 11.63], [0.12, 2.46, 12.21], [3.04, 9.05, 12.32], [1.49, 11.1, 12.96], [4.59, 4.36, 12.99], [3.06, 13.12, 13.65], [0.0, 6.39, 13.65], [1.53, 1.7, 14.36], [4.59, 8.43, 14.36], [3.06, 3.72, 15.01], [0.0, 10.45, 15.01], [4.62, 12.48, 15.7], [1.56, 5.75, 15.7], [0.0, 1.05, 16.38], [3.06, 7.78, 16.38], [4.59, 3.07, 17.03], [1.53, 9.8, 17.03], [0.0, 5.11, 17.74], [3.06, 11.84, 17.74], [1.5, 0.41, 18.42], [4.56, 7.14, 18.42], [3.06, 2.44, 19.1], [0.0, 9.17, 19.1], [1.53, 4.48, 19.81], [4.59, 11.22, 19.81], [3.06, 6.5, 20.47], [0.0, 13.23, 20.47], [4.62, 1.8, 21.15], [1.56, 8.53, 21.15], [0.0, 3.83, 21.83], [3.06, 10.56, 21.83], [4.59, 5.85, 22.49], [1.53, 12.58, 22.49], [0.0, 7.89, 23.19], [3.06, 1.16, 23.19], [1.5, 3.19, 23.87], [4.56, 9.93, 23.87], [3.06, 5.22, 24.55], [0.0, 11.96, 24.55], [1.53, 7.27, 25.26], [4.59, 0.54, 25.26], [3.06, 9.29, 25.92], [0.0, 2.56, 25.92], [4.62, 4.59, 26.6], [1.56, 11.32, 26.6], [0.0, 6.62, 27.28], [3.06, 13.35, 27.28], [4.59, 8.63, 27.94], [1.53, 1.9, 27.94], [0.0, 10.68, 28.64], [3.06, 3.95, 28.64], [1.55, 6.09, 29.27], [4.44, 12.53, 29.42], [3.16, 8.06, 30.19], [6.06, 1.04, 29.81], [1.4, 9.97, 30.94], [4.9, 3.35, 30.37], [2.99, 11.93, 31.6], [6.06, 5.52, 31.26], [4.35, 7.17, 32.48], [1.78, 0.77, 31.68], [5.85, 9.35, 32.99], [3.16, 2.95, 32.21], [4.62, 11.57, 33.72], [2.06, 5.28, 32.75], [6.1, 0.22, 33.37], [4.91, 2.68, 34.15], [1.33, 3.41, 34.53], [4.43, 7.53, 48.59], [5.96, 8.05, 47.54], [4.43, 9.0, 46.68], [5.96, 6.77, 46.1], [4.43, 5.84, 45.26], [5.96, 9.42, 44.39], [4.43, 7.17, 43.83], [5.96, 8.08, 42.97], [4.43, 9.01, 42.13], [5.96, 6.76, 41.53], [4.43, 5.86, 40.69], [5.95, 9.43, 39.85], [4.41, 7.21, 39.26], [5.93, 8.12, 38.39], [4.41, 9.07, 37.53], [5.94, 6.84, 36.95], [4.42, 5.87, 36.16], [6.0, 9.31, 35.12], [4.43, 12.02, 48.59], [5.96, 12.54, 47.54], [4.43, 0.03, 46.68], [5.96, 11.26, 46.1], [4.43, 10.33, 45.26], [5.96, 0.44, 44.39], [4.43, 11.66, 43.83], [5.96, 12.57, 42.97], [4.43, 0.03, 42.13], [5.96, 11.25, 41.53], [4.43, 10.33, 40.7], [5.96, 0.41, 39.83], [4.42, 11.62, 39.25], [5.94, 12.51, 38.38], [4.42, 0.01, 37.58], [5.97, 11.23, 36.89], [4.41, 10.4, 35.9], [6.1, 0.28, 35.52], [4.43, 3.04, 48.59], [5.96, 3.56, 47.54], [4.43, 4.52, 46.68], [5.96, 2.28, 46.1], [4.43, 1.36, 45.26], [5.96, 4.93, 44.39], [4.43, 2.69, 43.83], [5.96, 3.6, 42.97], [4.43, 4.52, 42.13], [5.96, 2.28, 41.53], [4.43, 1.35, 40.68], [5.96, 4.96, 39.84], [4.46, 2.7, 39.27], [6.0, 3.61, 38.42], [4.47, 4.6, 37.61], [6.07, 2.25, 37.03], [4.54, 1.43, 36.07], [5.94, 5.16, 35.2], [1.37, 7.53, 48.59], [2.9, 8.05, 47.54], [1.36, 9.0, 46.68], [2.9, 6.77, 46.1], [1.37, 5.84, 45.26], [2.9, 9.42, 44.39], [1.37, 7.17, 43.83], [2.9, 8.08, 42.97], [1.37, 9.01, 42.13], [2.9, 6.76, 41.53], [1.37, 5.86, 40.69], [2.9, 9.43, 39.85], [1.35, 7.2, 39.26], [2.9, 8.13, 38.4], [1.34, 9.05, 37.59], [2.89, 6.85, 36.96], [1.36, 5.9, 36.18], [2.81, 9.58, 35.07], [1.37, 12.02, 48.59], [2.9, 12.54, 47.54], [1.36, 0.03, 46.68], [2.9, 11.26, 46.1], [1.37, 10.33, 45.26], [2.9, 0.44, 44.39], [1.37, 11.66, 43.83], [2.9, 12.57, 42.97], [1.37, 0.03, 42.13], [2.9, 11.25, 41.53], [1.37, 10.33, 40.69], [2.91, 0.42, 39.84], [1.37, 11.61, 39.24], [2.91, 12.53, 38.4], [1.35, -0.01, 37.66], [2.89, 11.32, 36.86], [1.39, 10.26, 36.11], [2.94, 0.65, 35.2], [1.37, 3.04, 48.59], [2.9, 3.56, 47.54], [1.36, 4.52, 46.68], [2.9, 2.28, 46.1], [1.37, 1.36, 45.26], [2.9, 4.93, 44.39], [1.37, 2.69, 43.83], [2.9, 3.6, 42.97], [1.37, 4.52, 42.13], [2.9, 2.28, 41.53], [1.37, 1.35, 40.68], [2.9, 4.95, 39.85], [1.41, 2.68, 39.25], [2.95, 3.63, 38.4], [1.4, 4.58, 37.6], [3.02, 2.38, 36.91], [1.51, 1.31, 36.23], [2.91, 5.01, 35.31]], "largest_force_eV_per_A": 0.075}, "notes_on_the_results": {"warnings": ["CdSnAs₂'s bare levels, and so the dipole, are those of its partly filled plane, and may be far from a real surface's. So may the line-up, where the crystals hardly bond.", "r²SCAN inverts CdSnAs₂'s bands, at least with spin–orbit coupling, so its shifts are those of its p and s levels at Γ, which were told apart once beforehand. Its edges are less sure for that.", "The Fermi level has reached r²SCAN's own conduction band, whose carriers hold it back, so the barriers are less sure. The edges are read just behind the relaxed atoms.", "The joined cell has rearranged, moving an atom of Cd in CdSnAs₂ by 1.7 Å, and another search could end elsewhere.", "Alone, the slab of CdSnAs₂ has rearranged, moving an atom of Cd by 1.2 Å. Its bare levels are that slab's, and the work is measured against it."]}, "run_times": ["structure search with the learned potential PET-MAD and D3 (188 atoms): 472 s on 16 vCPUs (AMD EPYC).", "r²SCAN+rVV10 potentials and edges of a bulk crystal in our DFT code (8 atoms): 7 s on 16 vCPUs (AMD EPYC).", "HSE06 band edges of a bulk crystal in our DFT code (8 atoms): 13 s on 16 vCPUs (AMD EPYC).", "r²SCAN+rVV10 relaxation of a slab in our DFT code, 3 runs (80 to 188 atoms): 178 to 3,077 s each on 16 vCPUs (AMD EPYC, Intel Xeon).", "r²SCAN+rVV10 single point of a slab in our DFT code (188 atoms): 547 s on 60 vCPUs (Intel Xeon).", "r²SCAN+rVV10 single point of a slab in our DFT code, 2 runs (80 to 108 atoms): 238 to 407 s each on 16 vCPUs (Intel Xeon)."]}